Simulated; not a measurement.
{"formula": "Rb2Li3GaS4", "space_group": "Ibam", "property": "Bader charges", "method": {"name": "r²SCAN, with Bader's analysis of the density", "program": "our DFT code", "known_error": "In our tests on over 100 crystals, our DFT code's and VASP's mean charges of an element differed by 0.01 e in the median, and by about 0.3 e at most, in perchlorates, where our DFT code's match a calculation with all the electrons."}, "notes": ["A Bader charge is not an oxidation state: in a salt it's usually smaller, and in an alloy it also counts how the atoms share the space.", "Our own script averages the atoms' charges, and gives any maximum of the density on a bond between two like atoms of a non-metal or metalloid to those atoms.", "The remaining notes are on the crystal's structure and ground state.", "The gap in r²SCAN is typically 20 to 30% too narrow, by our tests."], "values": {"mean_charges_e": {"Rb": 0.83, "Li": 0.88, "Ga": 1.25, "S": -1.38}, "mean_basin_volumes_Å3": {"Rb": 28.0, "Li": 3.5, "Ga": 12.4, "S": 35.8}}, "structure": {"cell": {"a": 5.751, "b": 11.444, "c": 13.496}, "sites": [["Rb", "8j", 0.2405, 0.1247, 0], ["Li", "4a", 0, 0, 0.25], ["Li", "8g", 0, 0.2431, 0.25], ["Ga", "4b", 0.5, 0, 0.25], ["S", "16k", 0.2308, 0.3816, 0.1539]], "relaxed_in": "r²SCAN", "starting_structure": "a guess, made by putting other elements into another crystal's structure, and relaxing or resizing it with learned potentials"}, "ground_state": {"method": "r²SCAN", "program": "our DFT code", "energy_above_hull_meV_per_atom": 0, "magnetic_order": "none"}, "run_times": {"this_property": ["Our DFT code, r²SCAN single point with Bader charges (20 atoms, 135 k-points): 11 s on 16 vCPUs (Intel Xeon)."]}}